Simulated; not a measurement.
{"step": "Ti(CH3)Cl* → Ti(CH3)* + Cl*", "face": "C54-TiSi₂(131)", "method": "r²SCAN+rVV10 single points in two plane-wave PAW programs, our DFT code and VASP 6.6.1 (at 600 eV, mostly on its GW or hard potentials, with real-space projectors and from a rough start in RPBE), on a saddle and the minima on its two sides, as rev-vdW-DF2 made them from a learned potential's path. They share the slab of 72 atoms, the k-mesh and the smearing. Both values are without spin, so that they can be compared. rev-vdW-DF2 found no moment at the saddle, though r²SCAN may have a lower, magnetic state. The minima needn't be the lowest states of the reactants and products, and a star marks what is adsorbed. This tests the programs, and says nothing of the functional's own error.", "bonded": {"before": "Ti to 3 Si and 2 Ti; C to 1 Ti; Cl to 1 Ti", "top": "Ti to 3 Si and 1 Ti; C to 1 Ti; Cl to 1 Ti", "after": "Ti to 4 Si and 2 Ti; C to 1 Ti; Cl to 1 Ti"}, "top_above_the_minimum_before_it_eV": {"our DFT code": 1.441, "VASP": 1.438, "difference": "0.003 eV, 0.2% of their mean size"}, "top_above_the_minimum_after_it_eV": {"our DFT code": 0.414, "VASP": 0.412, "difference": "0.002 eV, 0.5% of their mean size"}, "run_times": ["r²SCAN+rVV10 single point on a slab in our DFT code, with a search for lower electronic states, 3 runs (78 atoms): 137 to 212 s each on 16 vCPUs (Intel Xeon)."]}